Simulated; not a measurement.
{"film": "amorphous InGaZnO₄", "defect": "an oxygen vacancy", "series": "Oxygen vacancies in amorphous InGaZnO₄, from site to site", "method": "Plane-wave PAW DFT in our DFT code, at the one k-point (¼, ¼, ¼) and at the film's own fixed lattice. r²SCAN found the structures, with the middle of a smooth cutoff at 330 eV in the searches and then at 540 eV. HSE06, DD-PBE0 and HISS are single points at those structures, at 510 eV. DD-PBE0 has 1/ε∞ = 0.276 of exact exchange, by the film's calculated ε∞, and HISS is a double range-separated hybrid. An even number of electrons was relaxed without spin, and then tested for a lower magnetic state in r²SCAN, but in the hybrids only at saddles with a narrow gap. \"HSE06, relaxed\" is no single point, but has each structure converged again in HSE06. At each charge DFT relaxed starting structures about the site, and for a full shell that stayed there a learned potential proposed more. The lowest form at the site was taken, which needn't be the lowest in the cell. Where hops were searched, it then settled, step by step, into any lower minimum that it reaches with its electrons kept, either over less than 0.2 eV or, if that minimum is no hop away, by a way no higher than its lowest hop. Values are for the settled form unless they say otherwise. A vacancy lies at that O site of the perfect film which is left over when all O are matched to those by the least movement, so it can move while trapped electrons stay on some of the same metals. An ionised one often settles at another site, and its main level then includes that move. Annealing, which wasn't done, would let an ionised one find lower sites and the glass close up further about it, and so raise its levels. A hop moves an O or H by over 1.5 Å to another site, or changes what an H is bonded to. It keeps any trapped electrons at every minimum and saddle on its way, and in r²SCAN has a barrier back of at least 0.15 eV. Its barrier is r²SCAN's highest saddle over the start, with no zero-point energy or correction for images. Where it has several, those within 0.1 eV of that one were tested too, and some lower ones, as where its prefactor is large. Its rate adds the waiting time over any of them that lengthens the wait by a quarter or more in some method. An untested one may still be the slowest. A rate is along that one way, and counts no time in any minimum but the start. A hop's end may fall further. A single hop may be undone, so these aren't the activation energies of diffusion. Climbing-image nudged elastic bands (NEBs) ran towards the likeliest neighbouring minima. A saddle was sought at each hump, and any that converged was relaxed down both sides, until saddles, or NEBs with no hump, joined the two ends, or a few rounds had run. The lowest hops found are given, with each sort of end in turn. Rates are from harmonic transition-state theory with quantum modes and no thermal expansion, times Skodje and Truhlar's tunnelling factor for a parabolic barrier. A prefactor is one saddle's rate divided by exp(−barrier/kT), so it includes the zero-point energy, which the barrier leaves out. Every method's rate has r²SCAN's prefactor, in which any other mode within 15 cm⁻¹ of zero counts as 15. The modes are the whole cell's, at the lower cutoff. Structures and charges are r²SCAN's. In, Ga and Zn count as bonded to O within 2.65, 2.35 and 2.5 Å, and to H within 2.45, 2.2 and 2.25. A bond to O is broken or made if it passes that by 0.15 Å on both sides. Coordinates are in Å from the O, the vacant site, the H or the middle of two H.", "film's_making": "The film is modelled by 8 cubic, periodic and stoichiometric cells of 168 atoms, with no surface and no hydrogen of their own. A learned potential cooled each from a melt, at 10 K/ps from 1,900 to 700 K, at no pressure. r²SCAN relaxed the cells to zero pressure, though a cube keeps a shear stress of about 1 GPa, and aged them: it put a vacancy (neutral, and +2) or a proton at each O, or a hydride beside each metal atom, relaxed, undid that and relaxed again, and kept any form that was over 0.04 eV lower with no O–O or metal–metal bond. A wider search can still find lower ones. A sputtered or ALD film isn't made so, and its structure may differ.", "known_errors": "At 34 sites r²SCAN's search was repeated with twice the effort and another seed. Of their 50 lowest barriers, 37 stayed within 0.05 eV. The rest moved by a median of 24%, and three several-fold, mostly as the defect began in another form. At the full cutoff and with opposite finite differences, 12 hops' r²SCAN prefactors moved by 0.08 of a decade (root mean square; 20%), but the harmonic approximation itself wasn't tested. Converged again in cells eight times as large, in r²SCAN at the lower cutoff, 61 barriers moved by 0.10 eV (root mean square; 12% of their mean), and most where the defect rearranges the film widely. Nine more had saddles whose filled level lay over r²SCAN's conduction edge or within 0.3 eV of it, and at least four of those ionised. Even with their electrons kept at the defect, the nine fell by 25% on average (17% in HSE06 at those structures), and two by over 75%. At the same structures, 31 r²SCAN barriers differed in VASP by 0.05 eV (root mean square; 6%). Against the RPA at the same structures, 36 barriers of defects with H were on average 12% lower in r²SCAN, and 7 to 8% in HSE06 and DD-PBE0, while HISS's scattered by 12%. For 24 of bare vacancies, the root mean square difference was 5% in HSE06 and DD-PBE0, 10% in r²SCAN and 14% in HISS. ", "lab_check": "We found no measured barrier or rate that is known to be this defect's, so these values are unchecked. Models of films' anneals and transistors' drift that were built on like calculations have missed their tests against measurements.", "cell": {"atoms": "In24 Ga24 Zn24 O96", "side_Å": 12.96, "film's_density_g/cm³": 5.84}, "site": "cell 4, site 162 (InGaZn), an O that was chosen at random, apart from its cell's others", "charges": [{"charge": "+2", "start": {"vacant_O_site_in_the_perfect_film,_which_isn't_the_chosen_one": {"its_metals_(and_how_many_O_each_has)": "Ga at 1.90 Å (4 O), Zn at 2.03 Å (4 O), Ga at 2.15 Å (6 O), In at 2.20 Å (6 O)", "Bader_charge_e": -1.3, "electron's_potential_energy_over_the_mean_at_O_eV": 0.03}}, "search": "21 relaxations at neighbouring places, 35 NEBs and 41 saddles", "hops": [{"hop": "the vacancy moves", "saddles_on_the_way": 3, "at_the_highest": "a rearrangement on the way", "film's_change": {"furthest_move": "O by 2.11 Å", "move_over_0.5_Å": "7 O, 3 Ga, 3 Zn and 1 In", "bonds_broken": "5 In–O, 4 Ga–O and 2 Zn–O", "bonds_made": "2 In–O, 2 Ga–O and 3 Zn–O"}, "saddle": {"its_unstable_mode_moves_most": "Ga", "moving_O's_metals": "Ga at 1.89 Å (4 O), In at 2.22 Å (5 O), In at 2.52 Å (5 O)", "atoms_within_3.5_Å_of_the_moving_O_xyz": "O 0.00 0.00 0.00; Ga 0.13 1.18 -1.47; In -0.55 0.44 2.10; In 2.30 -0.57 0.85; Ga -1.97 -0.83 -1.43; O -1.48 0.68 -2.23; Zn -0.22 -2.74 0.44; O 1.58 0.87 2.17; O 1.26 0.39 -2.67; O 1.27 -2.23 1.57; Ga 1.74 -1.30 -2.19; O 0.70 -2.68 -1.46; O -2.62 0.62 1.92; O 0.21 3.01 -1.51; O 3.08 -1.03 -0.94; O -2.13 -2.36 1.22", "imaginary_wavenumber_cm⁻¹": 92}, "end": {"metals_about_the_emptied_site": "InGa2Zn"}, "end_over_the_start_eV": {"r²SCAN": -0.16, "HSE06": -0.21, "DD-PBE0": -0.23, "HISS": -0.3, "HSE06, relaxed": -0.2}, "barrier_eV": {"r²SCAN": 0.74, "HSE06": 0.78, "DD-PBE0": 0.79, "HISS": 0.87, "HSE06, relaxed": 0.79}, "barrier's_range_across_methods": {"eV": 0.13, "percent_of_their_mean": 17}, "zero-point_change_eV": -0.03, "rates": {"100 °C": {"prefactor_THz": 20.0, "log10_of_the_rate_per_second": {"r²SCAN": 3.3, "HSE06": 2.8, "DD-PBE0": 2.6, "HISS": 1.5, "HSE06, relaxed": 2.6}, "range_in_decades": 1.8}, "250 °C": {"prefactor_THz": 18.0, "log10_of_the_rate_per_second": {"r²SCAN": 6.2, "HSE06": 5.8, "DD-PBE0": 5.7, "HISS": 4.9, "HSE06, relaxed": 5.6}, "range_in_decades": 1.3}, "400 °C": {"prefactor_THz": 18.0, "log10_of_the_rate_per_second": {"r²SCAN": 7.7, "HSE06": 7.4, "DD-PBE0": 7.3, "HISS": 6.7, "HSE06, relaxed": 7.3}, "range_in_decades": 1.0}}}, {"hop": "the vacancy moves", "saddles_on_the_way": 2, "film's_change": {"furthest_move": "O by 3.02 Å", "move_over_0.5_Å": "11 O, 3 Ga, 3 Zn and 2 In", "bonds_broken": "6 In–O, 5 Ga–O and 2 Zn–O", "bonds_made": "5 In–O, 5 Ga–O and 4 Zn–O"}, "saddle": {"its_unstable_mode_moves_most": "O", "moving_O's_metals": "Ga at 1.85 Å (5 O), In at 2.16 Å (5 O), Ga at 2.26 Å (5 O)", "atoms_within_3.5_Å_of_the_moving_O_xyz": "O 0.00 0.00 0.00; Ga 0.81 1.66 -0.10; In -1.28 0.28 1.72; Ga 1.49 -1.01 -1.37; O 1.92 0.77 -1.57; O 0.16 1.97 1.72; O 0.00 -1.63 -2.29; O 1.25 -2.54 -0.08; O -1.10 -1.79 2.06; In 0.99 -1.95 2.03; In -1.45 -0.26 -2.64; Ga -0.22 -3.07 -1.19; O 0.31 3.17 -1.04; O -3.05 -0.51 -1.40; O -3.15 1.05 1.09", "imaginary_wavenumber_cm⁻¹": 110}, "end": {"metals_about_the_emptied_site": "In2Ga"}, "end_over_the_start_eV": {"r²SCAN": -0.38, "HSE06": -0.5, "DD-PBE0": -0.52, "HISS": -0.59, "HSE06, relaxed": -0.48}, "barrier_eV": {"r²SCAN": 0.84, "HSE06": 0.81, "DD-PBE0": 0.82, "HISS": 0.92, "HSE06, relaxed": 0.82}, "barrier's_range_across_methods": {"eV": 0.11, "percent_of_their_mean": 13}, "zero-point_change_eV": 0.0, "rates": {"100 °C": {"prefactor_THz": 1.6, "log10_of_the_rate_per_second": {"r²SCAN": 0.8, "HSE06": 1.3, "DD-PBE0": 1.1, "HISS": -0.2, "HSE06, relaxed": 1.1}, "range_in_decades": 1.5}, "250 °C": {"prefactor_THz": 1.6, "log10_of_the_rate_per_second": {"r²SCAN": 4.1, "HSE06": 4.4, "DD-PBE0": 4.3, "HISS": 3.3, "HSE06, relaxed": 4.3}, "range_in_decades": 1.1}, "400 °C": {"prefactor_THz": 1.5, "log10_of_the_rate_per_second": {"r²SCAN": 5.9, "HSE06": 6.1, "DD-PBE0": 6.1, "HISS": 5.3, "HSE06, relaxed": 6.0}, "range_in_decades": 0.8}}}, {"hop": "the vacancy moves", "saddles_on_the_way": 2, "film's_change": {"furthest_move": "O by 1.75 Å", "move_over_0.5_Å": "6 O, 2 Ga, 2 Zn and 1 In", "bonds_broken": "4 In–O, 3 Ga–O and 1 Zn–O", "bonds_made": "3 In–O, 4 Ga–O and 3 Zn–O"}, "saddle": {"its_unstable_mode_moves_most": "O", "moving_O's_metals": "Ga at 1.77 Å (4 O), Ga at 1.85 Å (5 O)", "atoms_within_3.5_Å_of_the_moving_O_xyz": "O 0.00 0.00 0.00; Ga -0.27 -1.60 -0.71; Ga -1.24 1.28 0.50; O 0.54 2.28 0.80; Ga 1.95 1.54 -0.20; Zn 1.60 -0.23 2.05; O 2.60 -0.04 0.49; O -2.90 0.39 0.20; O -1.88 -1.92 -1.53; O 0.88 -2.29 -1.94; O -1.40 2.68 -0.79; O -0.71 -3.01 0.59; In -0.45 1.60 -2.75; O -1.72 1.46 2.34; O 1.71 1.97 -2.00", "imaginary_wavenumber_cm⁻¹": 129}, "end": {"metals_about_the_emptied_site": "InGa2"}, "end_over_the_start_eV": {"r²SCAN": 0.58, "HSE06": 0.67, "DD-PBE0": 0.7, "HISS": 0.91, "HSE06, relaxed": 0.67}, "barrier_eV": {"r²SCAN": 0.96, "HSE06": 0.96, "DD-PBE0": 0.98, "HISS": 1.08, "HSE06, relaxed": 0.99}, "barrier's_range_across_methods": {"eV": 0.12, "percent_of_their_mean": 12}, "zero-point_change_eV": -0.02, "rates": {"100 °C": {"prefactor_THz": 4.5, "log10_of_the_rate_per_second": {"r²SCAN": -0.3, "HSE06": -0.3, "DD-PBE0": -0.6, "HISS": -1.9, "HSE06, relaxed": -0.7}, "range_in_decades": 1.6}, "250 °C": {"prefactor_THz": 4.3, "log10_of_the_rate_per_second": {"r²SCAN": 3.4, "HSE06": 3.4, "DD-PBE0": 3.2, "HISS": 2.2, "HSE06, relaxed": 3.1}, "range_in_decades": 1.2}, "400 °C": {"prefactor_THz": 4.2, "log10_of_the_rate_per_second": {"r²SCAN": 5.4, "HSE06": 5.4, "DD-PBE0": 5.3, "HISS": 4.5, "HSE06, relaxed": 5.2}, "range_in_decades": 0.9}}}]}, {"charge": "0", "start": {"vacant_O_site_in_the_perfect_film": {"its_metals_(and_how_many_O_each_has)": "Ga at 1.86 Å (4 O), Zn at 1.97 Å (5 O), In at 2.21 Å (6 O)", "Bader_charge_e": -1.32, "electron's_potential_energy_over_the_mean_at_O_eV": 0.04}, "trapped_electrons": {"of_the_highest_filled_level": "Ga with 3 O has 24% (and gains 0.73 e), Zn with 3 O has 17% (and gains 0.35 e)", "closest_of_those_metals": "Ga–Zn at 2.42 Å, against 2.92 in the perfect film"}}, "search": "14 relaxations at neighbouring places, 15 NEBs and 17 saddles", "ionising": "It can give electrons to the conduction band. In r²SCAN the lowest such way found has its top 0.69 eV over the start. That is only an upper bound, and has no rate, since the band lies well over its true edge at this k-point. That way is lower than any hop that was found at this charge, so in r²SCAN it would probably ionise first.", "hops": [{"hop": "the vacancy moves", "saddles_on_the_way": 2, "film's_change": {"furthest_move": "O by 2.44 Å", "move_over_0.5_Å": "8 O, 1 In, 1 Zn and 1 Ga", "bonds_broken": "2 In–O, 1 Ga–O and 3 Zn–O", "bonds_made": "1 In–O, 3 Ga–O and 3 Zn–O"}, "saddle": {"its_unstable_mode_moves_most": "O", "moving_O's_metals": "Zn at 1.85 Å (4 O), In at 2.15 Å (5 O), In at 2.23 Å (6 O)", "atoms_within_3.5_Å_of_the_moving_O_xyz": "O 0.00 0.00 0.00; Zn -1.01 -1.31 -0.85; In 2.13 0.32 0.11; In -0.82 1.84 0.97; Ga 0.57 -0.68 2.22; O 1.38 2.09 1.09; O -1.10 0.32 2.48; O -2.79 -1.10 0.24; O 0.25 -1.30 -2.74; O 2.63 0.29 -1.88; O -0.38 3.26 -0.62; Ga -2.24 0.49 -2.47; O -0.33 -2.20 2.58; Ga 1.33 0.16 -3.17", "imaginary_wavenumber_cm⁻¹": 242}, "end": {"trapped_electrons": {"of_the_highest_filled_level": "In with 4 O has 15% (and gains 0.58 e), Ga with 3 O has 15% (and gains 0.57 e)", "closest_of_those_metals": "In–Ga at 2.59 Å, against 3.21 in the perfect film"}, "metals_about_the_emptied_site": "InGaZn2"}, "end_over_the_start_eV": {"r²SCAN": -0.56, "HSE06": -0.63, "DD-PBE0": -0.65, "HISS": -0.7, "HSE06, relaxed": -0.62}, "barrier_eV": {"r²SCAN": 1.45, "HSE06": 1.65, "DD-PBE0": 1.71, "HISS": 1.86, "HSE06, relaxed": 1.64}, "barrier's_range_across_methods": {"eV": 0.41, "percent_of_their_mean": 25}, "zero-point_change_eV": -0.01, "rates": {"100 °C": {"prefactor_THz": 4.7, "log10_of_the_rate_per_second": {"HSE06": -9.6, "DD-PBE0": -10.4, "HISS": -12.4, "HSE06, relaxed": -9.4}, "range_in_decades": 2.9}, "250 °C": {"prefactor_THz": 4.6, "log10_of_the_rate_per_second": {"HSE06": -3.2, "DD-PBE0": -3.8, "HISS": -5.2, "HSE06, relaxed": -3.1}, "range_in_decades": 2.1}, "400 °C": {"prefactor_THz": 4.5, "log10_of_the_rate_per_second": {"HSE06": 0.3, "DD-PBE0": -0.2, "HISS": -1.2, "HSE06, relaxed": 0.4}, "range_in_decades": 1.6}}, "notes": ["At the saddle, in r²SCAN, the highest filled level lies over the conduction edge or within 0.3 eV of it, so in a larger cell the band may take its electrons.", "At the saddle, in r²SCAN, HSE06, DD-PBE0, HISS and relaxed HSE06, two electrons are unpaired, though the structure was found without spin."]}]}], "note_on_the_runs": "A run of rough relaxations has up to four, with the time of all and the steps of the longest.", "run_times": ["rough r²SCAN relaxations of a search, in our DFT code, 11 runs (167 atoms): 54 to 388 s each on 8 vCPUs (AMD EPYC).", "rough r²SCAN bands, with their saddles and descents, in our DFT code, 50 runs (167 atoms): 99 to 4,707 s each on 8 vCPUs (AMD EPYC, Intel Xeon).", "r²SCAN saddle search and single point, in our DFT code, 5 runs (167 atoms): 274 to 861 s each on 8 vCPUs (AMD EPYC, Intel Xeon).", "single points in HSE06, DD-PBE0, HISS, with the search for lower states, in our DFT code, 8 runs (167 atoms): 37 to 193 s each on one H200.", "HSE06 saddle search and single point, in our DFT code (167 atoms): 31 s on one H100.", "r²SCAN relaxation and single point, in our DFT code, 4 runs (167 atoms): 216 to 322 s each on 8 vCPUs (AMD EPYC).", "HSE06 relaxation and single point, in our DFT code, 4 runs (167 atoms): 20 to 25 s each on one H200.", "the whole cell's rough r²SCAN force constants, by finite differences, in our DFT code, 6 runs (167 atoms): 161 to 211 s each on one H200.", "HSE06 saddle search and single point, in our DFT code, 3 runs (167 atoms): 28 to 90 s each on one H200.", "single points in r²SCAN, HSE06, DD-PBE0, HISS, with the search for lower states, in our DFT code, 2 runs (167 atoms): 40 to 48 s each on one H100."]}